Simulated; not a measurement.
{"subject": "Diffusion of Pd along the Σ11 (113)[1-10] symmetric tilt boundary of Cu (fcc)", "series": ["Solutes and the host's own atoms diffusing along the Σ11 (113)[1-10] symmetric tilt boundary of Cu (fcc), in which the moving element changes", "Diffusion of Pd along grain boundaries of Cu (fcc), in which the boundary changes", "Diffusion of Pd along the Σ11 (113)[1-10] symmetric tilt boundary of metals, in which the host changes"], "method": "Plane-wave PAW r²SCAN, at a cutoff of 450 eV, with no spin–orbit coupling, zero-point energy, tunnelling or entropy. The periodic cell has 176 sites and one defect, 9.8 Å from its images. Its size is fixed, as are the atoms at its second boundary, 12.0 Å away. The perfect crystal's cell has 108 sites, and meshes that are about as dense. A learned potential proposed the defect's forms and the hops between them, some of several atoms at once, within about 4.5 Å of the boundary. An optimiser of ours then relaxed on r²SCAN's forces the forms that might be lowest, and the forms and saddles of the lowest routes, aiming at 0.03 eV/Å, on 4 k-points and with a Gaussian smearing of 0.25 eV. Those runs had no spin. It passed by those of the host's hops that the potential, corrected by the case's DFT results, put about 0.3 eV or more under their route's top. Hops in which atoms pass from site to site in a ring round the cell were left out. Each relaxed hop was traced from end to end, in steps that move no atom by more than about 1 Å, so a short one may have no points but its ends and its top. No frequencies were calculated. Each energy is a single point on 30 k-points, with a search for lower electronic states, extrapolated from a smearing of 0.15 eV. There the program solves a few k-points and interpolates to the rest, and the search's trials take a coarser mesh. The other methods are such single points on r²SCAN's deciding structures, on 30 k-points, scaled to their own volume of Cu: PBEsol (360 eV, lengths × 0.9964) and RPBE (360 eV, lengths × 1.0269). Lengths, charges and moments are r²SCAN's. A route is a chain of hops that carries Pd on without end, at least partly along the named direction, and its migration barrier is its highest point over that defect's lowest form. A guest and its vacancy or extra atom travel together, within about half the cell's width, so routes on which they part are left out. Each activation energy counts from the lowest state in its own cell, so where the boundary binds the mover it can have a higher one than the crystal and still carry more. An activation energy adds the cost of forming that defect from the lowest state of Pd in the same cell, with the host's atoms taken from or given to the perfect crystal.", "known_errors": "In random cases without a gap, a second search, twice as hard and on another potential, changed the easiest direction's value by 0.03 eV on average (2% of the mean value), and by over 0.1 eV in 4 of 32, and the other direction's by 0.02 eV on average (1% of the mean value), and by over 0.1 eV in 3 of 32. In tests, mostly of metals' grain boundaries, a new search in a cell of about twice the area changed the easiest direction's value by 0.15 eV on average (8% of the mean value), and by over 0.1 eV in 7 of 12, and the other direction's by 0.13 eV on average (6% of the mean value), and by over 0.1 eV in 3 of 11. One ordered boundary or interface at 0 K isn't a real one, which is more disordered and has many routes.", "lab_check": "This sort missed its lab check, of activation energies in metals. Differences between guests in one metal were off by 0.41 eV, or 148% of their measured size. Differences between metals' self-diffusion were off by 0.50 eV, or 54% of their measured size. Most guests' measurements are of the triple product, which includes segregation, and were compared with the route's top over the guest in the perfect crystal. The median of three of our higher-energy boundaries stood for a polycrystal. Each was taken in its easiest direction, though a real polycrystal needs the harder ones too.", "clean_boundary": {"method": "r²SCAN", "crystal": "fcc", "sigma": 11, "disorientation_deg": 50.48, "energy_J_m2": 0.348, "excess_volume_A": 0.14, "work_of_separation_J_m2": 3.36, "roomiest_hole_radius_A": 1.92, "roomiest_hole_radius_in_the_bulk_A": 1.79, "repeat_in_coincidence_cells": 1, "found_by": "A search of 2,376 trials on interatomic potentials, ranked by the learned PET-MAD, varied the grains' slide, the boundary's number of atoms and its repeat, at the crystal's composition. r²SCAN relaxed the lowest candidates, and this is the lowest of those that ended soundly, or the simplest that ties with it."}, "in_the_perfect_crystal": [{"defect": "Pd on a site", "searched": {"PET-MAD": {"starts": 5, "forms": 1}, "r²SCAN": {"forms": 1}}, "forms": [{"form": "A", "Pd": {"neighbours_A": {"Cu": [2.57, 2.57, 2.57, 2.57, 2.57, 2.57, 2.57, 2.57, 2.57, 2.57, 2.57, 2.58]}, "next_atom_beyond_those_A": 3.57, "Voronoi_volume_A3": 12.0, "from_the_nearest_Cu_site_A": 0.0, "Bader_charge_e": -0.41}, "over_the_lowest_form_eV": {"r²SCAN": 0.0}}], "lowest_form_over_the_lowest_state_of_Pd_here_eV": {"r²SCAN": 0.0, "PBEsol": 0.0, "RPBE": 0.0}}, {"defect": "Pd in place of Cu, with one Cu vacancy", "searched": {"PET-MAD": {"starts": 20, "forms": 6, "paths": 8}, "r²SCAN": {"forms": 6, "paths": 2}}, "forms": [{"form": "A", "Pd": {"neighbours_A": {"Cu": [2.53, 2.53, 2.54, 2.54, 2.56, 2.57, 2.6, 2.6, 2.6, 2.6, 2.62]}, "next_atom_beyond_those_A": 3.48, "Voronoi_volume_A3": 13.0, "from_the_nearest_Cu_site_A": 0.09, "Bader_charge_e": -0.39}, "emptiest_Cu_site_before_it_was_emptied": {"neighbours_A": {"Cu": [2.53, 2.53, 2.53, 2.53, 2.53, 2.53, 2.53, 2.53, 2.53, 2.53, 2.53, 2.53]}, "next_atom_beyond_those_A": 3.58, "Voronoi_volume_A3": 11.4}, "nearest_atom_to_that_site_now_A": 2.44, "Pd_to_that_A": 2.44, "over_the_lowest_form_eV": {"r²SCAN": 0.0}}, {"form": "B", "Pd": {"neighbours_A": {"Cu": [2.57, 2.57, 2.57, 2.57, 2.57, 2.57, 2.57, 2.58, 2.58, 2.58, 2.58, 2.58]}, "next_atom_beyond_those_A": 3.57, "Voronoi_volume_A3": 12.1, "from_the_nearest_Cu_site_A": 0.01, "Bader_charge_e": -0.41}, "emptiest_Cu_site_before_it_was_emptied": {"neighbours_A": {"Cu": [2.53, 2.53, 2.53, 2.53, 2.53, 2.53, 2.53, 2.53, 2.53, 2.53, 2.53, 2.53]}, "next_atom_beyond_those_A": 3.58, "Voronoi_volume_A3": 11.4}, "nearest_atom_to_that_site_now_A": 2.48, "Pd_to_that_A": 6.68, "over_the_lowest_form_eV": {"r²SCAN": 0.02}}, {"form": "C", "Pd": {"neighbours_A": {"Cu": [2.56, 2.56, 2.56, 2.56, 2.57, 2.57, 2.57, 2.57, 2.57, 2.57, 2.57, 2.57]}, "next_atom_beyond_those_A": 3.57, "Voronoi_volume_A3": 12.0, "from_the_nearest_Cu_site_A": 0.01, "Bader_charge_e": -0.43}, "emptiest_Cu_site_before_it_was_emptied": {"neighbours_A": {"Cu": [2.53, 2.53, 2.53, 2.53, 2.53, 2.53, 2.53, 2.53, 2.53, 2.53, 2.53, 2.53]}, "next_atom_beyond_those_A": 3.58, "Voronoi_volume_A3": 11.4}, "nearest_atom_to_that_site_now_A": 2.5, "Pd_to_that_A": 3.57, "over_the_lowest_form_eV": {"r²SCAN": 0.04}}], "lowest_form_over_the_lowest_state_of_Pd_here_eV": {"r²SCAN": 1.12, "PBEsol": 1.23, "RPBE": 0.98}, "main_hops": [{"hop": 1, "between_forms": ["A", "A"], "atoms_that_move_A": [["Pd", 2.36]], "Pd_at_the_top": {"neighbours_A": {"Cu": [2.42, 2.42, 2.42, 2.42, 2.74, 2.74, 2.74, 2.74]}, "next_atom_beyond_those_A": 3.29, "Voronoi_volume_A3": 15.0, "Bader_charge_e": -0.29}, "top_over_its_two_ends_eV": {"r²SCAN": [0.95, 0.95]}, "top_over_the_lowest_form_eV": {"r²SCAN": 0.95}}], "lowest_route_in_any_direction": {"hops_in_a_repeat": 5, "repeat_A": 2.53, "highest_hop": 1, "migration_barrier_eV": {"r²SCAN": 0.95, "PBEsol": 0.98, "RPBE": 0.84}}}, {"defect": "Pd as an interstitial, or on a site beside an interstitial Cu atom", "not_calculated": "The learned potential put this defect's forms, and any routes that it found, over 1 eV above another's."}], "at_the_boundary": [{"defect": "Pd on a site", "searched": {"PET-MAD": {"starts": 21, "forms": 5}, "r²SCAN": {"forms": 2}}, "forms": [{"form": "A", "Pd": {"height_A": 0.0, "neighbours_A": {"Cu": [2.58, 2.58, 2.59, 2.59, 2.6, 2.6, 2.6, 2.61, 2.64, 2.64, 2.64, 2.64]}, "next_atom_beyond_those_A": 3.58, "Voronoi_volume_A3": 12.7, "from_the_nearest_Cu_site_A": 0.04, "Bader_charge_e": -0.4}, "over_the_lowest_form_eV": {"r²SCAN": 0.0}}], "lowest_form_over_the_lowest_state_of_Pd_here_eV": {"r²SCAN": 0.0, "PBEsol": 0.0, "RPBE": 0.0}}, {"defect": "Pd in place of Cu, with one Cu vacancy", "searched": {"PET-MAD": {"starts": 142, "forms": 113, "paths": 211}, "r²SCAN": {"forms": 18, "paths": 13, "further_tops_looked_at": 1}}, "forms": [{"form": "A", "Pd": {"height_A": 0.84, "neighbours_A": {"Cu": [2.53, 2.57, 2.58, 2.6, 2.6, 2.63, 2.64, 2.66, 2.75, 2.75]}, "next_atom_beyond_those_A": 3.18, "Voronoi_volume_A3": 14.8, "from_the_nearest_Cu_site_A": 0.36, "Bader_charge_e": -0.31}, "emptiest_Cu_site_before_it_was_emptied": {"height_A": 1.19, "neighbours_A": {"Cu": [2.39, 2.49, 2.51, 2.51, 2.51, 2.51, 2.53, 2.53, 2.57, 2.59, 2.59]}, "next_atom_beyond_those_A": 3.48, "Voronoi_volume_A3": 11.8}, "nearest_atom_to_that_site_now_A": 2.04, "Pd_to_that_A": 2.04, "over_the_lowest_form_eV": {"r²SCAN": 0.0}}, {"form": "B", "Pd": {"height_A": 0.01, "neighbours_A": {"Cu": [2.57, 2.58, 2.59, 2.59, 2.6, 2.6, 2.6, 2.61, 2.63, 2.64, 2.64, 2.65]}, "next_atom_beyond_those_A": 3.57, "Voronoi_volume_A3": 12.7, "from_the_nearest_Cu_site_A": 0.04, "Bader_charge_e": -0.39}, "emptiest_Cu_site_before_it_was_emptied": {"height_A": 1.19, "neighbours_A": {"Cu": [2.39, 2.49, 2.51, 2.51, 2.51, 2.51, 2.53, 2.53, 2.57, 2.59, 2.59]}, "next_atom_beyond_those_A": 3.48, "Voronoi_volume_A3": 11.8}, "nearest_atom_to_that_site_now_A": 2.21, "Pd_to_that_A": 4.4, "over_the_lowest_form_eV": {"r²SCAN": 0.08}}, {"form": "C", "Pd": {"height_A": 2.15, "neighbours_A": {"Cu": [2.53, 2.53, 2.55, 2.56, 2.57, 2.58, 2.59, 2.6, 2.61, 2.62, 2.63]}, "next_atom_beyond_those_A": 3.5, "Voronoi_volume_A3": 13.2, "from_the_nearest_Cu_site_A": 0.09, "Bader_charge_e": -0.4}, "emptiest_Cu_site_before_it_was_emptied": {"height_A": 1.19, "neighbours_A": {"Cu": [2.39, 2.49, 2.51, 2.51, 2.51, 2.51, 2.53, 2.53, 2.57, 2.59, 2.59]}, "next_atom_beyond_those_A": 3.48, "Voronoi_volume_A3": 11.8}, "nearest_atom_to_that_site_now_A": 2.21, "Pd_to_that_A": 2.42, "over_the_lowest_form_eV": {"r²SCAN": 0.16}}, {"form": "D", "Pd": {"height_A": 1.16, "neighbours_A": {"Cu": [2.44, 2.5, 2.52, 2.55, 2.6, 2.6, 2.61, 2.61, 2.66, 2.68]}, "next_atom_beyond_those_A": 3.19, "Voronoi_volume_A3": 13.7, "from_the_nearest_Cu_site_A": 0.17, "Bader_charge_e": -0.37}, "emptiest_Cu_site_before_it_was_emptied": {"height_A": 1.19, "neighbours_A": {"Cu": [2.39, 2.49, 2.51, 2.51, 2.51, 2.51, 2.53, 2.53, 2.57, 2.59, 2.59]}, "next_atom_beyond_those_A": 3.48, "Voronoi_volume_A3": 11.8}, "nearest_atom_to_that_site_now_A": 2.19, "Pd_to_that_A": 2.36, "over_the_lowest_form_eV": {"r²SCAN": 0.17}}, {"form": "E", "Pd": {"height_A": 1.16, "neighbours_A": {"Cu": [2.45, 2.55, 2.56, 2.56, 2.57, 2.57, 2.58, 2.58, 2.59, 2.63, 2.65]}, "next_atom_beyond_those_A": 3.43, "Voronoi_volume_A3": 12.6, "from_the_nearest_Cu_site_A": 0.04, "Bader_charge_e": -0.39}, "emptiest_Cu_site_before_it_was_emptied": {"height_A": 1.19, "neighbours_A": {"Cu": [2.39, 2.49, 2.51, 2.51, 2.51, 2.51, 2.53, 2.53, 2.57, 2.59, 2.59]}, "next_atom_beyond_those_A": 3.48, "Voronoi_volume_A3": 11.8}, "nearest_atom_to_that_site_now_A": 2.21, "Pd_to_that_A": 4.36, "over_the_lowest_form_eV": {"r²SCAN": 0.19}}, {"form": "F", "Pd": {"height_A": 1.2, "neighbours_A": {"Cu": [2.46, 2.52, 2.53, 2.53, 2.55, 2.59, 2.61, 2.64, 2.65, 2.73]}, "next_atom_beyond_those_A": 3.34, "Voronoi_volume_A3": 13.8, "from_the_nearest_Cu_site_A": 0.15, "Bader_charge_e": -0.37}, "emptiest_Cu_site_before_it_was_emptied": {"height_A": 2.2, "neighbours_A": {"Cu": [2.49, 2.51, 2.51, 2.53, 2.53, 2.54, 2.54, 2.54, 2.54, 2.55, 2.57, 2.57]}, "next_atom_beyond_those_A": 3.55, "Voronoi_volume_A3": 11.5}, "nearest_atom_to_that_site_now_A": 2.37, "Pd_to_that_A": 2.37, "over_the_lowest_form_eV": {"r²SCAN": 0.33}}, {"form": "G", "Pd": {"height_A": 1.16, "neighbours_A": {"Cu": [2.44, 2.54, 2.55, 2.57, 2.57, 2.57, 2.57, 2.59, 2.6, 2.63, 2.63]}, "next_atom_beyond_those_A": 3.43, "Voronoi_volume_A3": 12.6, "from_the_nearest_Cu_site_A": 0.05, "Bader_charge_e": -0.41}, "emptiest_Cu_site_before_it_was_emptied": {"height_A": 2.2, "neighbours_A": {"Cu": [2.49, 2.51, 2.51, 2.53, 2.53, 2.54, 2.54, 2.54, 2.54, 2.55, 2.57, 2.57]}, "next_atom_beyond_those_A": 3.55, "Voronoi_volume_A3": 11.5}, "nearest_atom_to_that_site_now_A": 2.39, "Pd_to_that_A": 3.55, "over_the_lowest_form_eV": {"r²SCAN": 0.38}}], "lowest_form_over_the_lowest_state_of_Pd_here_eV": {"r²SCAN": 0.92, "PBEsol": 1.02, "RPBE": 0.81}, "main_hops": [{"hop": 1, "between_forms": ["A", "one that isn't listed"], "atoms_that_move_A": [["Cu", 2.38]], "Cu_at_the_top": {"height_A": 1.11, "neighbours_A": {"Cu": [2.35, 2.35, 2.41, 2.61, 2.62, 2.72, 2.85, 2.9], "Pd": [2.45]}, "next_atom_beyond_those_A": 3.11, "Voronoi_volume_A3": 14.1, "Bader_charge_e": 0.09}, "top_over_the_lowest_form_eV": {"r²SCAN": 0.41}}, {"hop": 2, "between_forms": ["D", "D"], "atoms_that_move_A": [["Pd", 2.19]], "Pd_at_the_top": {"height_A": 1.01, "neighbours_A": {"Cu": [2.43, 2.46, 2.46, 2.51, 2.52, 2.71, 2.72, 2.78, 2.79]}, "next_atom_beyond_those_A": 3.34, "Voronoi_volume_A3": 14.8, "Bader_charge_e": -0.33}, "top_over_its_two_ends_eV": {"r²SCAN": [0.28, 0.28]}, "top_over_the_lowest_form_eV": {"r²SCAN": 0.45}}, {"hop": 3, "between_forms": ["one that isn't listed", "D"], "atoms_that_move_A": [["Cu", 2.01]], "Cu_at_the_top": {"height_A": 0.03, "neighbours_A": {"Cu": [2.37, 2.45, 2.51, 2.66, 2.69, 2.84, 3.01], "Pd": [2.75]}, "next_atom_beyond_those_A": 3.04, "Voronoi_volume_A3": 15.3, "Bader_charge_e": 0.15}, "top_over_the_lowest_form_eV": {"r²SCAN": 0.46}}, {"hop": 4, "between_forms": ["one that isn't listed", "D"], "atoms_that_move_A": [["Cu", 2.39]], "Cu_at_the_top": {"height_A": 1.64, "neighbours_A": {"Cu": [2.35, 2.36, 2.36, 2.37]}, "next_atom_beyond_those_A": 2.63, "Voronoi_volume_A3": 14.5, "Bader_charge_e": 0.08}, "top_over_the_lowest_form_eV": {"r²SCAN": 0.87}}, {"hop": 5, "between_forms": ["one that isn't listed", "one that isn't listed"], "atoms_that_move_A": [["Cu", 2.41]], "Cu_at_the_top": {"height_A": 1.59, "neighbours_A": {"Cu": [2.36, 2.36, 2.36, 2.36]}, "next_atom_beyond_those_A": 2.65, "Voronoi_volume_A3": 14.6, "Bader_charge_e": 0.08}, "top_over_the_lowest_form_eV": {"r²SCAN": 0.89}}, {"hop": 6, "between_forms": ["F", "C"], "atoms_that_move_A": [["Pd", 2.28]], "Pd_at_the_top": {"height_A": 1.6, "neighbours_A": {"Cu": [2.43, 2.44, 2.45, 2.46, 2.65, 2.82, 2.83, 2.89]}, "next_atom_beyond_those_A": 3.14, "Voronoi_volume_A3": 15.1, "Bader_charge_e": -0.29}, "top_over_its_two_ends_eV": {"r²SCAN": [0.58, 0.75]}, "top_over_the_lowest_form_eV": {"r²SCAN": 0.91}}, {"hop": 7, "between_forms": ["E", "G"], "atoms_that_move_A": [["Cu", 2.41]], "Cu_at_the_top": {"height_A": 1.62, "neighbours_A": {"Cu": [2.35, 2.35, 2.36, 2.36, 2.63, 2.79, 2.81, 2.82]}, "next_atom_beyond_those_A": 3.17, "Voronoi_volume_A3": 14.5, "Bader_charge_e": 0.07}, "top_over_its_two_ends_eV": {"r²SCAN": [0.74, 0.55]}, "top_over_the_lowest_form_eV": {"r²SCAN": 0.93}}], "lowest_route_along_[1-10]": {"hops_in_a_repeat": 5, "repeat_A": {"[1-10]": 2.53, "[33-2]": 0.0}, "highest_hop": 3, "migration_barrier_eV": {"r²SCAN": 0.46, "PBEsol": 0.47, "RPBE": 0.39}}, "lowest_route_along_[33-2]": {"hops_in_a_repeat": 14, "repeat_A": {"[1-10]": 1.27, "[33-2]": 4.19}, "highest_hop": 7, "migration_barrier_eV": {"r²SCAN": 0.93, "PBEsol": 0.93, "RPBE": 0.79}}}, {"defect": "Pd as an interstitial, or on a site beside an interstitial Cu atom", "not_calculated": "The learned potential put this defect's forms, and any routes that it found, over 1 eV above another's."}], "result": {"in the perfect crystal": {"carried_in_r²SCAN_by": "Pd in place of Cu, with one Cu vacancy", "activation_energy_eV": {"r²SCAN": 2.07, "PBEsol": 2.2, "RPBE": 1.82}}, "along [1-10]": {"carried_in_r²SCAN_by": "Pd in place of Cu, with one Cu vacancy", "activation_energy_eV": {"r²SCAN": 1.38, "PBEsol": 1.49, "RPBE": 1.2}}, "along [33-2]": {"carried_in_r²SCAN_by": "Pd in place of Cu, with one Cu vacancy", "activation_energy_eV": {"r²SCAN": 1.85, "PBEsol": 1.95, "RPBE": 1.6}}, "segregation_energy_eV_negative_if_bound": {"r²SCAN": -0.13, "PBEsol": -0.12, "RPBE": -0.09}, "easiest_top_over_the_lowest_state_in_the_perfect_crystal_eV": {"r²SCAN": 1.25, "PBEsol": 1.37, "RPBE": 1.1}, "easiest_direction_less_the_perfect_crystal_eV": {"r²SCAN": -0.69, "PBEsol": -0.72, "RPBE": -0.62}, "agreement": "The methods agree on the sign. In r²SCAN, PBEsol and RPBE the activation energy is lower along the boundary. They span 0.10 eV, or 14% of the largest.", "with_the_segregation_energy_counted": {"about": "That difference plus the segregation energy is the change in the activation energy of the flux of Pd, while it's dilute and in equilibrium with the perfect crystal. A strongly bound one soon fills its sites, and then gains less.", "easiest_direction_less_the_perfect_crystal_eV": {"r²SCAN": -0.82, "PBEsol": -0.84, "RPBE": -0.72}, "agreement": "The methods agree on the sign. In r²SCAN, PBEsol and RPBE that flux has a lower activation energy along the boundary. They span 0.12 eV, or 14% of the largest."}, "log10_rates": {"about": "The common logarithm of (kT/h) exp(−E/kT), per second, with that activation energy as E. The prefactor is assumed, and entropies and correlation are left out, so it may be off by a few powers of ten.", "at_100_C": {"easiest direction": {"r²SCAN": -5.7, "PBEsol": -7.2, "RPBE": -3.3, "spread": 3.9}, "perfect crystal": {"r²SCAN": -15.1, "PBEsol": -16.8, "RPBE": -11.7, "spread": 5.1}}, "at_400_C": {"easiest direction": {"r²SCAN": 2.8, "PBEsol": 2.0, "RPBE": 4.2, "spread": 2.2}, "perfect crystal": {"r²SCAN": -2.4, "PBEsol": -3.3, "RPBE": -0.5, "spread": 2.8}}}}, "structures": {"of": "Pd in place of Cu, with one Cu vacancy, at the boundary, relaxed in r²SCAN", "cell_A": [[5.0567, -8.3857, 0.0], [5.0567, 8.3857, 0.0], [0.0, 0.0, 24.0057]], "boundary_at_z_A": 12.0, "symbols": "Cu Cu Cu Cu Cu Cu Cu Cu Cu Cu Cu Cu Cu Cu Cu Cu Cu Cu Cu Cu Cu Cu Cu Cu Cu Cu Cu Cu Cu Cu Cu Cu Cu Cu Cu Cu Cu Cu Cu Cu Cu Cu Cu Cu Cu Cu Cu Cu Cu Cu Cu Cu Cu Cu Cu Cu Cu Cu Cu Cu Cu Cu Cu Cu Cu Cu Cu Cu Cu Cu Cu Cu Cu Cu Cu Cu Cu Cu Cu Cu Cu Cu Cu Cu Cu Cu Cu Cu Cu Cu Cu Cu Cu Cu Cu Cu Cu Cu Cu Cu Cu Cu Cu Cu Cu Cu Cu Cu Cu Cu Cu Cu Cu Cu Cu Cu Cu Cu Cu Cu Cu Cu Cu Cu Cu Cu Cu Cu Cu Cu Cu Cu Cu Cu Cu Cu Cu Cu Cu Cu Cu Cu Cu Cu Cu Cu Cu Cu Cu Cu Cu Cu Cu Cu Cu Cu Cu Cu Cu Cu Cu Cu Cu Cu Cu Cu Cu Cu Cu Cu Cu Cu Cu Cu Pd", "lowest_form_A": [[3.16, 2.12, 0.0], [1.9, 0.2, 1.2], [1.9, 0.2, 22.81], [5.69, 2.12, 0.0], [4.42, 0.2, 1.2], [4.42, 0.2, 22.81], [6.95, 6.31, 0.0], [5.69, 4.39, 1.2], [5.69, 4.39, 22.81], [6.95, -2.08, 0.0], [5.69, -4.0, 1.2], [5.69, -4.0, 22.81], [8.22, 2.12, 0.0], [6.95, 0.2, 1.2], [6.95, 0.2, 22.81], [9.48, 6.31, 0.0], [8.22, 4.39, 1.2], [8.22, 4.39, 22.81], [9.48, -2.08, 0.0], [8.22, -4.0, 1.2], [8.22, -4.0, 22.81], [10.75, 2.12, 0.0], [9.48, 0.2, 1.2], [9.48, 0.2, 22.81], [1.9, 2.47, 2.21], [0.64, 0.57, 3.33], [3.16, 2.85, 4.39], [1.91, 0.95, 5.49], [1.91, 3.24, 6.56], [0.65, 1.34, 7.65], [3.16, 3.62, 8.74], [1.92, 1.71, 9.84], [0.63, 1.98, 12.02], [1.92, 1.75, 14.17], [3.16, 3.61, 15.3], [0.66, 1.33, 16.36], [1.91, 3.23, 17.46], [1.91, 0.94, 18.52], [3.17, 2.85, 19.62], [0.64, 0.56, 20.67], [1.9, 2.47, 21.8], [4.42, 2.47, 2.21], [3.16, 0.57, 3.33], [5.69, 2.85, 4.38], [4.43, 0.95, 5.48], [4.43, 3.24, 6.55], [3.18, 1.34, 7.65], [5.71, 3.61, 8.67], [4.45, 1.71, 9.8], [4.5, 3.97, 10.81], [3.23, 1.98, 12.02], [4.37, 3.96, 13.18], [4.44, 1.7, 14.21], [5.7, 3.6, 15.31], [3.17, 1.33, 16.36], [4.44, 3.22, 17.46], [4.43, 0.94, 18.52], [5.7, 2.84, 19.62], [3.16, 0.56, 20.67], [4.43, 2.47, 21.8], [5.69, 6.66, 2.21], [4.43, 4.76, 3.33], [6.96, 7.04, 4.38], [5.7, 5.14, 5.48], [5.7, 7.43, 6.54], [4.43, 5.52, 7.64], [6.97, 7.81, 8.68], [5.71, 5.9, 9.8], [5.72, 8.16, 10.81], [4.44, 6.24, 12.01], [5.72, 8.15, 13.21], [5.7, 5.88, 14.19], [6.98, 7.79, 15.32], [4.43, 5.51, 16.36], [5.7, 7.41, 17.47], [5.7, 5.13, 18.52], [6.96, 7.04, 19.62], [4.43, 4.76, 20.68], [5.69, 6.66, 21.8], [5.69, -1.72, 2.2], [4.43, -3.62, 3.33], [6.96, -1.34, 4.37], [5.7, -3.24, 5.48], [5.7, -0.96, 6.53], [4.45, -2.86, 7.64], [6.97, -0.58, 8.68], [5.71, -2.48, 9.82], [5.7, -0.19, 10.81], [4.46, -2.14, 12.01], [5.7, -0.2, 13.21], [5.73, -2.51, 14.19], [6.98, -0.6, 15.32], [4.45, -2.88, 16.36], [5.71, -0.97, 17.48], [5.7, -3.25, 18.53], [6.96, -1.35, 19.63], [4.43, -3.63, 20.68], [5.69, -1.72, 21.8], [6.96, 2.47, 2.21], [5.69, 0.57, 3.33], [8.23, 2.85, 4.38], [6.96, 0.95, 5.48], [6.97, 3.23, 6.53], [5.71, 1.33, 7.63], [8.24, 3.61, 8.67], [6.98, 1.71, 9.8], [6.98, 3.98, 10.8], [5.73, 2.07, 12.01], [6.98, 3.98, 13.19], [6.98, 1.7, 14.21], [8.25, 3.6, 15.31], [5.71, 1.32, 16.37], [6.97, 3.22, 17.45], [6.97, 0.94, 18.53], [8.22, 2.85, 19.62], [5.69, 0.57, 20.67], [6.96, 2.47, 21.8], [8.22, 6.66, 2.21], [6.96, 4.76, 3.33], [9.49, 7.04, 4.38], [8.23, 5.14, 5.48], [8.23, 7.43, 6.54], [6.97, 5.52, 7.63], [9.51, 7.8, 8.68], [8.24, 5.9, 9.79], [8.24, 8.16, 10.81], [6.98, 6.25, 12.0], [8.24, 8.16, 13.21], [8.26, 5.88, 14.19], [9.51, 7.79, 15.33], [6.97, 5.51, 16.36], [8.23, 7.42, 17.47], [8.23, 5.13, 18.52], [9.49, 7.04, 19.63], [6.96, 4.76, 20.67], [8.22, 6.66, 21.8], [8.22, -1.72, 2.2], [6.96, -3.62, 3.33], [9.49, -1.34, 4.38], [8.23, -3.24, 5.48], [8.23, -0.96, 6.53], [6.97, -2.86, 7.64], [9.5, -0.58, 8.68], [8.24, -2.48, 9.82], [8.25, -0.19, 10.81], [6.98, -1.99, 12.04], [8.26, -0.2, 13.21], [8.22, -2.51, 14.18], [9.5, -0.6, 15.33], [6.97, -2.87, 16.36], [8.23, -0.97, 17.48], [8.23, -3.25, 18.53], [9.49, -1.35, 19.63], [6.96, -3.63, 20.68], [8.22, -1.72, 21.8], [9.48, 2.47, 2.21], [8.22, 0.57, 3.33], [10.76, 2.85, 4.38], [9.49, 0.95, 5.48], [9.51, 3.24, 6.55], [8.23, 1.33, 7.63], [10.78, 3.62, 8.74], [9.51, 1.71, 9.8], [9.46, 3.98, 10.81], [8.24, 2.07, 12.01], [9.59, 3.96, 13.18], [9.52, 1.7, 14.21], [10.79, 3.61, 15.3], [8.24, 1.32, 16.37], [9.5, 3.22, 17.46], [9.5, 0.94, 18.52], [10.76, 2.85, 19.62], [8.22, 0.57, 20.68], [9.48, 2.47, 21.8], [1.92, 4.03, 11.16]], "top_of_the_easiest_route_A": [[3.16, 2.12, 0.0], [1.9, 0.2, 1.2], [1.9, 0.2, 22.81], [5.69, 2.12, 0.0], [4.42, 0.2, 1.2], [4.42, 0.2, 22.81], [6.95, 6.31, 0.0], [5.69, 4.39, 1.2], [5.69, 4.39, 22.81], [6.95, -2.08, 0.0], [5.69, -4.0, 1.2], [5.69, -4.0, 22.81], [8.22, 2.12, 0.0], [6.95, 0.2, 1.2], [6.95, 0.2, 22.81], [9.48, 6.31, 0.0], [8.22, 4.39, 1.2], [8.22, 4.39, 22.81], [9.48, -2.08, 0.0], [8.22, -4.0, 1.2], [8.22, -4.0, 22.81], [10.75, 2.12, 0.0], [9.48, 0.2, 1.2], [9.48, 0.2, 22.81], [1.9, 2.47, 2.2], [0.64, 0.57, 3.33], [3.17, 2.85, 4.38], [1.91, 0.95, 5.47], [1.91, 3.24, 6.53], [0.65, 1.33, 7.62], [3.22, 3.62, 8.65], [1.93, 1.68, 9.77], [0.66, 2.06, 12.02], [2.0, 3.96, 13.27], [1.94, 1.7, 14.23], [3.21, 3.61, 15.33], [0.65, 1.31, 16.38], [1.92, 3.22, 17.48], [1.91, 0.94, 18.53], [3.17, 2.84, 19.63], [0.64, 0.56, 20.68], [1.9, 2.47, 21.8], [4.43, 2.47, 2.2], [3.16, 0.57, 3.33], [5.7, 2.85, 4.38], [4.43, 0.95, 5.48], [4.44, 3.24, 6.53], [3.18, 1.34, 7.64], [5.69, 3.63, 8.7], [4.44, 1.8, 9.87], [4.53, 4.09, 11.98], [3.18, 1.96, 12.04], [4.46, 1.76, 14.17], [5.7, 3.62, 15.3], [3.19, 1.32, 16.36], [4.45, 3.23, 17.47], [4.44, 0.94, 18.52], [5.7, 2.85, 19.63], [3.17, 0.56, 20.68], [4.43, 2.47, 21.8], [5.69, 6.66, 2.2], [4.43, 4.76, 3.33], [6.96, 7.05, 4.37], [5.7, 5.15, 5.47], [5.7, 7.43, 6.52], [4.45, 5.54, 7.64], [6.97, 7.79, 8.68], [5.68, 5.87, 9.85], [5.73, 8.2, 10.8], [4.44, 6.45, 12.0], [5.74, 8.19, 13.21], [5.68, 5.86, 14.16], [6.97, 7.78, 15.33], [4.45, 5.52, 16.36], [5.7, 7.42, 17.48], [5.7, 5.14, 18.53], [6.96, 7.04, 19.63], [4.43, 4.76, 20.68], [5.69, 6.66, 21.8], [5.69, -1.72, 2.2], [4.43, -3.62, 3.33], [6.96, -1.34, 4.38], [5.7, -3.24, 5.48], [5.7, -0.95, 6.54], [4.43, -2.85, 7.64], [6.97, -0.57, 8.68], [5.7, -2.46, 9.8], [5.7, -0.2, 10.8], [4.45, -2.13, 12.0], [5.7, -0.22, 13.21], [5.72, -2.5, 14.2], [6.98, -0.6, 15.33], [4.44, -2.87, 16.36], [5.71, -0.97, 17.47], [5.7, -3.25, 18.52], [6.96, -1.35, 19.63], [4.43, -3.63, 20.67], [5.69, -1.72, 21.8], [6.96, 2.47, 2.2], [5.69, 0.57, 3.33], [8.22, 2.85, 4.38], [6.96, 0.95, 5.48], [6.96, 3.24, 6.54], [5.69, 1.35, 7.66], [8.22, 3.62, 8.68], [6.97, 1.72, 9.79], [6.92, 3.96, 10.82], [5.77, 1.98, 12.01], [6.92, 3.96, 13.19], [6.98, 1.71, 14.22], [8.24, 3.6, 15.32], [5.7, 1.33, 16.36], [6.97, 3.22, 17.46], [6.96, 0.94, 18.53], [8.23, 2.84, 19.62], [5.7, 0.56, 20.68], [6.96, 2.47, 21.8], [8.22, 6.66, 2.2], [6.96, 4.76, 3.33], [9.49, 7.05, 4.38], [8.22, 5.15, 5.48], [8.23, 7.43, 6.54], [6.96, 5.52, 7.64], [9.49, 7.82, 8.69], [8.22, 5.89, 9.81], [8.24, 8.16, 10.81], [6.96, 6.24, 12.0], [8.25, 8.15, 13.21], [8.23, 5.88, 14.2], [9.51, 7.8, 15.33], [6.96, 5.51, 16.36], [8.23, 7.42, 17.47], [8.23, 5.13, 18.52], [9.49, 7.04, 19.63], [6.96, 4.76, 20.68], [8.22, 6.66, 21.8], [8.22, -1.72, 2.2], [6.96, -3.62, 3.33], [9.49, -1.34, 4.37], [8.23, -3.24, 5.48], [8.23, -0.96, 6.53], [6.98, -2.86, 7.64], [9.51, -0.57, 8.68], [8.28, -2.45, 9.81], [8.22, -0.16, 10.8], [6.99, -2.08, 12.02], [8.23, -0.17, 13.21], [8.27, -2.51, 14.17], [9.51, -0.6, 15.32], [6.98, -2.87, 16.36], [8.24, -0.97, 17.48], [8.23, -3.25, 18.53], [9.49, -1.35, 19.63], [6.96, -3.63, 20.68], [8.22, -1.72, 21.8], [9.48, 2.47, 2.2], [8.22, 0.57, 3.33], [10.75, 2.85, 4.38], [9.49, 0.95, 5.47], [9.49, 3.24, 6.54], [8.23, 1.34, 7.63], [10.76, 3.61, 8.66], [9.51, 1.72, 9.8], [9.49, 3.99, 10.8], [8.26, 2.09, 12.01], [9.52, 3.98, 13.2], [9.51, 1.71, 14.22], [10.78, 3.6, 15.33], [8.24, 1.32, 16.38], [9.5, 3.22, 17.47], [9.49, 0.94, 18.53], [10.75, 2.84, 19.63], [8.22, 0.56, 20.68], [9.48, 2.47, 21.8], [2.02, 3.99, 10.84]]}, "run_times": ["search for forms and paths on the learned potential PET-MAD, 12 runs (107 to 176 atoms): 2 to 4,101 s each on 8 vCPUs (AMD EPYC, Intel Xeon).", "search for forms and paths on the learned potential PET-MAD, 2 runs (175 to 177 atoms): 1,199 to 4,919 s each on 16 vCPUs (Intel Xeon).", "force constants on the learned potential PET-MAD, from which DFT's optimiser starts, 14 runs (175 to 176 atoms): 51 to 188 s each on 8 vCPUs (AMD EPYC, Intel Xeon).", "r²SCAN relaxations of forms, paths and saddles in the DFT code, 14 runs (175 to 176 atoms): 16 to 54 s each on one H100.", "r²SCAN single point, with a search for lower electronic states, in the DFT code, 20 runs (107 to 176 atoms): 32 to 69 s each on one H100.", "PBEsol stresses of the perfect crystal, for its lattice, in the DFT code (1 atoms): 4 s on 16 vCPUs (AMD EPYC).", "PBEsol single point, with a search for lower electronic states, in the DFT code, 6 runs (175 to 176 atoms): 26 to 29 s each on one H100.", "RPBE stresses of the perfect crystal, for its lattice, in the DFT code (1 atoms): 5 s on 16 vCPUs (AMD EPYC).", "RPBE single point, with a search for lower electronic states, in the DFT code, 6 runs (175 to 176 atoms): 27 to 37 s each on one H100.", "r²SCAN relaxations of forms, paths and saddles in the DFT code (175 atoms): 1,054 s on 16 vCPUs (AMD EPYC 9755).", "r²SCAN single point, with a search for lower electronic states, in the DFT code, 2 runs (108 to 176 atoms): 371 to 789 s each on 16 vCPUs (AMD EPYC).", "PBEsol single point, with a search for lower electronic states, in the DFT code (176 atoms): 521 s on 16 vCPUs (AMD EPYC).", "RPBE single point, with a search for lower electronic states, in the DFT code (176 atoms): 469 s on 16 vCPUs (AMD EPYC).", "r²SCAN relaxations of forms, paths and saddles in the DFT code, 8 runs (107 to 108 atoms): 165 to 440 s each on 8 vCPUs (AMD EPYC, AMD EPYC 9755).", "PBEsol single point, with a search for lower electronic states, in the DFT code, 5 runs (107 to 108 atoms): 311 to 649 s each on 8 vCPUs (AMD EPYC, AMD EPYC 9755).", "RPBE single point, with a search for lower electronic states, in the DFT code, 5 runs (107 to 108 atoms): 339 to 712 s each on 8 vCPUs (AMD EPYC, AMD EPYC 9755)."]}